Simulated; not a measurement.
{"material": "Pbcm CaNb₂O₄(100) on P4/nmm BaZrN₂(001)", "family": "junctions of semiconductors and insulators", "design": {"substrate": "BaZrN2", "film": "CaNb2O4", "fit": 1}, "method": "One abrupt interface between two stoichiometric slabs in vacuum, at 0 K, with the film strained to the substrate. Indices are on the axes of each space group's standard setting. Each crystal was relaxed beforehand in r²SCAN+rVV10 in VASP. The learned potential PET-MAD ranked its faces and endings, and with D3 chose the arrangement, and but for magnetic metals and some other magnets set the film's thinning and inner displacements and each slab's far face, which DFT holds as they are. r²SCAN+rVV10 in our DFT code (PAW, 480 eV, dipole correction) relaxed up to 6 Å on each side of the interface, and the same atoms of each slab alone, for up to three pairs of endings. The values are those of the pair with the highest work of separation less the cost of its two cuts, which is the potential's less what the bare slabs gain in DFT. Band edges are those of the unstrained bulk crystals in HSE06, plus any spin–orbit shift from r²SCAN in VASP, lined up by the atoms' potentials in each slab's middle, and followed to the interface along any field there.", "check_against_measurements": {"summary": "The valence offsets were compared with published measurements on 103 pairs, whatever face was measured, and the conduction offsets on 40, many of them derived from measured gaps. They were 0.91 and 0.93 eV off (root mean square). Half of the valence offsets were within 0.38 eV, but 19 missed by over 1 eV, and the worst by 3.9 eV. Sorted afterwards, those with a face that is said to be made neutral by a partly filled plane, or with a warning of a field, did no better than predicting no change, and those with a gap of over 6 eV were about 1.2 eV off. The work and the dipole are unchecked. About a fifth of the library was added after this comparison: most of its magnets, ordered alloys and semimetals, every crystal of over 24 atoms, and those with Pr, Nd or a noble gas.", "properties": {"valence offset": {"bar": "missed, with a mean error in a change of 0.92 eV, against a bar of 0.35 and 1.76 for predicting no change", "least_change_taken_as_resolved": "0.95 eV"}, "conduction offset": {"bar": "missed, with a mean error in a change of 0.70 eV, against a bar of 0.35 and 1.42 for predicting no change", "least_change_taken_as_resolved": "0.95 eV"}}}, "warnings": ["Only those faces of CaNb₂O₄ that have small cells were tried, so it may have one of lower energy.", "Nothing tests how far the two crystals would react in time, or whether this interface could be grown. Other faces, endings or oxygen contents can give very different values."], "caution": "Some of these results are doubtful; see the notes after them.", "substrate": {"formula": "BaZrN2", "space_group": "P4/nmm", "lattice_lengths_A": [4.163, 4.163, 8.362], "face": "(001)", "cells_in_the_ending": 1, "outer_planes_before_relaxing": "BaN, Zr at 2.2 Å, N₂ at 2.9 Å", "on_the_relaxed_bare_face": "each element's outermost atom lies at a depth of 0.0 Å for Ba, 0.3 Å for N and 2.2 Å for Zr", "hse06_gap_eV": 1.98, "r2scan_rvv10_gap_without_spin_orbit_coupling_eV": 1.43, "spin_orbit_coupling_included": true, "bare_ionisation_energy_eV": 2.73, "bare_electron_affinity_eV": 0.74}, "film": {"formula": "CaNb2O4", "space_group": "Pbcm", "lattice_lengths_A": [5.048, 11.88, 5.831], "face": "(100)", "cells_in_the_ending": 1, "outer_planes_before_relaxing": "Nb₂, O₄ at 0.8 Å, Ca₂Nb₂ at 2.4 Å (the cut goes through a plane of O₈, and leaves it partly filled, with O₄)", "on_the_relaxed_bare_face": "each element's outermost atom lies at a depth of 0.0 Å for Nb, 0.7 Å for O and 2.3 Å for Ca", "note": "The lattice lengths are the unstrained crystal's, and the bare levels the strained film's.", "hse06_gap_eV": 2.09, "r2scan_rvv10_gap_without_spin_orbit_coupling_eV": 1.5, "spin_orbit_coupling_included": true, "bare_ionisation_energy_eV": 4.17, "bare_electron_affinity_eV": 2.07}, "fit": "1 cell of CaNb₂O₄(100) on 4 of BaZrN₂(001), with [001] along [110], in 69.3 Å² and 236 atoms; the film is strained by +1.0% and −0.9% in the plane and +0.0% along its normal", "values": {"valence_offset_eV": 0.88, "conduction_offset_eV": 0.99, "work_of_separation_J_per_m2": 0.88, "shortest_distance_across_A": 2.18, "interface_dipole_eV": 2.32, "alignment": "staggered (type II), with the lower conduction edge in BaZrN₂ and the higher valence edge in CaNb₂O₄"}, "standard_errors": {"valence_offset_eV": 0.05, "conduction_offset_eV": 0.05, "interface_dipole_eV": 0.05}, "definitions": {"valence_offset_eV": "The film's valence edge less the substrate's.", "conduction_offset_eV": "The film's conduction edge less the substrate's.", "work_of_separation_J_per_m2": "The energy to part the interface into two relaxed slabs, with the film still strained.", "shortest_distance_across_A": "The shortest distance between an atom of the substrate and one of the film.", "interface_dipole_eV": "How far joining raises the film's levels against the substrate's, from where a common vacuum level puts them.", "standard_errors": "Rough allowances for tied endings, a field in a slab, charge in r²SCAN's bands or a semimetal's gap on the k-mesh. They aren't statistical, and leave out the method's own error."}, "search": ["the learned potential PET-MAD, with D3's dispersion, relaxed 32 placings of 2 pairs of endings, and has a work of separation of 1.06 J/m² for this one", "BaZrN₂ ends, before relaxing and in one cell of its face, in BaN, Zr at 2.2 Å, N₂ at 2.9 Å", "CaNb₂O₄ ends, before relaxing and in one cell of its face, in Nb₂, O₄ at 0.8 Å, Ca₂Nb₂ at 2.4 Å (the cut goes through a plane of O₈, and leaves it partly filled, with O₄)"], "other_endings": ["in the same DFT with CaNb₂O₄ ending in Nb₂, O₄ at 0.8 Å, Ca₂ at 1.8 Å, Nb₂ at 2.5 Å (the cut goes through a plane of O₈, and leaves it partly filled, with O₄), which ranks 0.21 J/m² behind: valence offset +1.52 eV, conduction offset +1.63 eV, dipole +2.08 eV and work of separation 0.90 J/m², with a bare ionisation energy of 3.28 eV for CaNb₂O₄ and Nb–N nearest across (its joined cell's furthest atom, of Ba, moved 0.41 Å; less sure, for a field in a slab and states deep in a bare slab's gap)"], "bonding": "shortest distance across 2.18 Å (Nb–N, the film's atom first); contacts within 1.17 times their covalent radii and 0.7 Å of both atoms' shortest: Nb–N 2.9 per nm² at 2.18–2.19 Å, Nb–Ba 2.9 per nm² at 2.71–2.72 Å, O–Ba 5.8 per nm² at 2.79–2.81 Å, Ca–Ba 2.9 per nm² at 4.44–4.45 Å", "structure": {"cell_A": [[4.163, 4.163, 0.0], [-8.325, 8.325, 0.0], [0.0, 0.0, 64.0]], "symbols": "Ba N Zr N N Zr N Ba Ba N Zr N N Zr N Ba Ba N Zr N N Zr N Ba Ba N Zr N N Zr N Ba Ba N Zr N N Zr N Ba Ba N Zr N N Zr N Ba Ba N Zr N N Zr N Ba Ba N Zr N N Zr N Ba Ba N Zr N N Zr N Ba Ba N Zr N N Zr N Ba Ba N Zr N N Zr N Ba Ba N Zr N N Zr N Ba Nb Nb O O O O Ca Ca Nb Nb O O O O O O O O Nb Nb Ca Ca Nb Nb O O O O O O O O Nb Nb Ca Ca Nb Nb O O O O O O O O Nb Nb Ca Ca Nb Nb O O O O O O O O Nb Nb Ca Ca Nb Nb O O O O O O O O Nb Nb Ca Ca Nb Nb O O O O O O O O Nb Nb Ca Ca Nb Nb O O O O O O O O Nb Nb Ca Ca Nb Nb O O O O O O O O Nb Nb Ca Ca Nb Nb O O O O O O O O Nb Nb Ca Ca O O O O Nb Nb", "substrate_atoms": 96, "positions_from_the_learned_potential_A": [[-4.16, 6.24, 6.62], [-2.09, 4.16, 6.97], [-2.08, 4.16, 8.94], [0.0, 8.32, 9.68], [-2.08, 6.24, 9.68], [-4.16, 6.24, 10.4], [-4.16, 6.24, 12.39], [-2.08, 4.16, 12.57], [-4.16, 6.24, 15.12], [-2.08, 4.16, 15.3], [-2.08, 4.16, 17.29], [-4.16, 4.16, 18.03], [-2.08, 6.24, 18.03], [-4.16, 6.24, 18.76], [-4.16, 6.24, 20.75], [-2.08, 4.16, 20.94], [-4.16, 6.24, 23.48], [-2.08, 4.16, 23.66], [-2.11, 4.2, 25.64], [-0.01, 8.32, 26.47], [-2.07, 6.26, 26.51], [-4.19, 6.26, 27.16], [-4.17, 6.21, 29.14], [-1.91, 4.19, 29.64], [-4.16, 10.4, 6.62], [-2.09, 8.32, 6.97], [-2.08, 8.32, 8.94], [-4.16, 8.32, 9.68], [-2.08, 10.4, 9.68], [-4.16, 10.41, 10.4], [-4.16, 10.41, 12.39], [-2.08, 8.33, 12.57], [-4.16, 10.41, 15.12], [-2.08, 8.33, 15.3], [-2.08, 8.33, 17.29], [-4.16, 8.33, 18.03], [-2.08, 10.41, 18.03], [-4.16, 10.41, 18.76], [-4.16, 10.41, 20.75], [-2.08, 8.33, 20.94], [-4.16, 10.41, 23.48], [-2.08, 8.33, 23.66], [-2.08, 8.32, 25.66], [-4.17, 8.32, 26.37], [-2.09, 10.4, 26.37], [-4.15, 10.38, 27.16], [-4.22, 10.42, 29.14], [-1.64, 7.87, 29.25], [0.01, 2.08, 6.62], [-6.25, 8.32, 6.97], [-6.24, 8.32, 8.94], [-4.16, 12.48, 9.68], [-6.24, 10.4, 9.68], [-0.0, 2.08, 10.4], [0.0, 2.08, 12.39], [-6.24, 8.33, 12.57], [0.0, 2.08, 15.12], [-6.24, 8.33, 15.3], [-6.24, 8.33, 17.29], [0.0, 0.0, 18.03], [-6.24, 10.41, 18.03], [0.0, 2.08, 18.76], [0.0, 2.08, 20.75], [-6.24, 8.33, 20.94], [0.0, 2.08, 23.48], [-6.24, 8.33, 23.66], [-6.25, 8.32, 25.66], [-8.32, 8.33, 26.5], [-6.25, 10.4, 26.46], [-0.06, 2.17, 27.04], [-0.19, 2.25, 29.04], [-6.7, 8.76, 29.23], [0.01, 6.24, 6.62], [2.08, 4.16, 6.97], [2.08, 4.16, 8.94], [0.0, 4.16, 9.68], [2.08, 6.24, 9.68], [-0.0, 6.24, 10.4], [0.0, 6.24, 12.39], [2.08, 4.16, 12.57], [0.0, 6.24, 15.12], [2.08, 4.16, 15.3], [2.08, 4.16, 17.29], [0.0, 4.16, 18.03], [2.08, 6.24, 18.03], [0.0, 6.24, 18.76], [0.0, 6.24, 20.75], [2.08, 4.16, 20.94], [0.0, 6.24, 23.48], [2.08, 4.16, 23.66], [2.12, 4.14, 25.63], [0.01, 4.18, 26.21], [-2.07, 2.09, 26.21], [0.09, 6.18, 27.04], [0.17, 6.05, 29.04], [2.11, 4.32, 29.66], [-1.12, 3.09, 57.38], [0.96, 5.17, 57.38], [1.1, 7.12, 56.76], [0.83, 3.22, 56.76], [2.95, 5.27, 56.73], [-1.02, 5.07, 56.74], [-4.16, 12.37, 55.08], [-2.24, 6.29, 55.08], [1.98, 6.23, 55.01], [-0.05, 4.11, 55.02], [-4.15, 10.26, 54.18], [-6.22, 8.2, 54.18], [-2.25, 8.39, 54.18], [-4.35, 6.3, 54.18], [1.92, 4.26, 54.2], [-0.2, 2.13, 54.2], [0.01, 6.08, 54.19], [-2.03, 4.04, 54.19], [-4.21, 8.25, 53.42], [-2.19, 10.4, 53.42], [1.98, 2.07, 53.27], [-0.06, 8.27, 53.26], [-1.12, 3.08, 52.47], [0.96, 5.17, 52.47], [-5.13, 9.18, 51.77], [-1.27, 9.49, 51.77], [-3.33, 7.37, 51.76], [-3.08, 11.28, 51.75], [1.08, 7.13, 51.65], [0.85, 3.2, 51.65], [2.89, 5.32, 51.64], [-0.97, 5.02, 51.64], [-5.28, 7.25, 50.93], [-3.2, 9.33, 50.93], [-4.21, 12.42, 50.14], [-2.19, 6.24, 50.14], [1.96, 6.24, 49.98], [-0.04, 4.09, 49.98], [-4.16, 10.25, 49.22], [-6.2, 8.21, 49.22], [-2.24, 8.41, 49.23], [-4.37, 6.28, 49.23], [1.92, 4.25, 49.14], [-0.2, 2.12, 49.14], [-0.0, 6.09, 49.14], [-2.04, 4.05, 49.13], [-4.21, 8.25, 48.38], [-2.2, 10.41, 48.38], [1.97, 2.08, 48.23], [-0.05, 8.25, 48.22], [-1.12, 3.08, 47.44], [0.96, 5.17, 47.44], [-5.13, 9.18, 46.73], [-1.27, 9.48, 46.73], [-3.32, 7.37, 46.7], [-3.09, 11.29, 46.7], [1.08, 7.13, 46.61], [0.85, 3.2, 46.62], [2.89, 5.32, 46.59], [-0.97, 5.02, 46.58], [-5.28, 7.25, 45.88], [-3.2, 9.33, 45.88], [-4.21, 12.42, 45.09], [-2.19, 6.24, 45.09], [1.96, 6.24, 44.93], [-0.04, 4.09, 44.93], [-4.16, 10.25, 44.18], [-6.2, 8.21, 44.18], [-2.24, 8.41, 44.18], [-4.37, 6.28, 44.18], [1.92, 4.25, 44.09], [-0.2, 2.12, 44.09], [-0.0, 6.09, 44.09], [-2.04, 4.05, 44.09], [-4.21, 8.25, 43.34], [-2.2, 10.41, 43.34], [1.97, 2.08, 43.18], [-0.05, 8.25, 43.18], [-1.12, 3.08, 42.39], [0.96, 5.17, 42.39], [-5.13, 9.18, 41.68], [-1.27, 9.48, 41.68], [-3.32, 7.37, 41.66], [-3.09, 11.29, 41.65], [1.08, 7.13, 41.57], [0.85, 3.2, 41.57], [2.89, 5.32, 41.54], [-0.97, 5.02, 41.53], [-5.28, 7.25, 40.83], [-3.2, 9.33, 40.83], [-4.21, 12.42, 40.04], [-2.19, 6.24, 40.04], [1.96, 6.24, 39.89], [-0.04, 4.09, 39.89], [-4.16, 10.25, 39.13], [-6.2, 8.21, 39.13], [-2.24, 8.41, 39.13], [-4.37, 6.28, 39.13], [1.92, 4.25, 39.04], [-0.2, 2.12, 39.04], [-0.0, 6.09, 39.04], [-2.04, 4.05, 39.04], [-4.21, 8.25, 38.29], [-2.2, 10.41, 38.29], [1.97, 2.08, 38.13], [-0.05, 8.25, 38.13], [-1.12, 3.08, 37.34], [0.96, 5.17, 37.34], [-5.13, 9.18, 36.64], [-1.26, 9.48, 36.63], [-3.31, 7.37, 36.62], [-3.08, 11.3, 36.62], [1.08, 7.12, 36.51], [0.84, 3.21, 36.5], [2.89, 5.32, 36.5], [-0.97, 5.01, 36.5], [-5.27, 7.25, 35.81], [-3.2, 9.34, 35.81], [-4.23, 12.42, 35.02], [-2.19, 6.23, 35.02], [1.97, 6.23, 34.84], [-0.05, 4.09, 34.84], [-4.15, 10.27, 34.11], [-6.18, 8.2, 34.12], [-2.24, 8.43, 34.13], [-4.34, 6.29, 34.11], [1.91, 4.23, 34.05], [-0.19, 2.12, 34.08], [-0.0, 6.09, 34.08], [-2.05, 4.03, 34.04], [-4.19, 8.28, 33.27], [-2.17, 10.42, 33.27], [1.93, 2.06, 33.31], [-0.06, 8.22, 33.31], [-5.23, 9.14, 31.61], [-1.3, 9.37, 31.61], [-3.18, 7.52, 31.57], [-7.08, 7.25, 31.56], [-5.04, 7.09, 30.85], [-3.34, 9.54, 30.84]], "relaxed_positions_A": [[-4.16, 6.24, 6.62], [-2.09, 4.16, 6.97], [-2.08, 4.16, 8.94], [0.0, 8.32, 9.68], [-2.08, 6.24, 9.68], [-4.16, 6.24, 10.4], [-4.16, 6.24, 12.39], [-2.08, 4.16, 12.57], [-4.16, 6.24, 15.12], [-2.08, 4.16, 15.3], [-2.08, 4.16, 17.29], [-4.16, 4.16, 18.03], [-2.08, 6.24, 18.03], [-4.16, 6.24, 18.76], [-4.16, 6.24, 20.75], [-2.08, 4.16, 20.94], [-4.16, 6.24, 23.48], [-2.08, 4.16, 23.66], [-2.1, 4.19, 25.64], [-0.0, 8.33, 26.41], [-2.07, 6.25, 26.44], [-4.18, 6.25, 27.16], [-4.14, 6.16, 29.15], [-1.98, 4.18, 29.51], [-4.16, 10.4, 6.62], [-2.09, 8.32, 6.97], [-2.08, 8.32, 8.94], [-4.16, 8.32, 9.68], [-2.08, 10.4, 9.68], [-4.16, 10.41, 10.4], [-4.16, 10.41, 12.39], [-2.08, 8.33, 12.57], [-4.16, 10.41, 15.12], [-2.08, 8.33, 15.3], [-2.08, 8.33, 17.29], [-4.16, 8.33, 18.03], [-2.08, 10.41, 18.03], [-4.16, 10.41, 18.76], [-4.16, 10.41, 20.75], [-2.08, 8.33, 20.94], [-4.16, 10.41, 23.48], [-2.08, 8.33, 23.66], [-2.09, 8.33, 25.66], [-4.17, 8.32, 26.38], [-2.09, 10.4, 26.38], [-4.16, 10.39, 27.16], [-4.25, 10.44, 29.14], [-1.69, 7.93, 29.34], [0.01, 2.08, 6.62], [-6.25, 8.32, 6.97], [-6.24, 8.32, 8.94], [-4.16, 12.48, 9.68], [-6.24, 10.4, 9.68], [0.0, 2.08, 10.4], [0.0, 2.08, 12.39], [-6.24, 8.33, 12.57], [0.0, 2.08, 15.12], [-6.24, 8.33, 15.3], [-6.24, 8.33, 17.29], [0.0, 0.0, 18.03], [-6.24, 10.41, 18.03], [0.0, 2.08, 18.76], [0.0, 2.08, 20.75], [-6.24, 8.33, 20.94], [0.0, 2.08, 23.48], [-6.24, 8.33, 23.66], [-6.24, 8.32, 25.66], [-8.32, 8.34, 26.44], [-6.25, 10.41, 26.41], [-0.03, 2.14, 27.05], [-0.11, 2.23, 29.04], [-6.64, 8.72, 29.34], [0.01, 6.24, 6.62], [2.08, 4.16, 6.97], [2.08, 4.16, 8.94], [0.0, 4.16, 9.68], [2.08, 6.24, 9.68], [0.0, 6.24, 10.4], [0.0, 6.24, 12.39], [2.08, 4.16, 12.57], [0.0, 6.24, 15.12], [2.08, 4.16, 15.3], [2.08, 4.16, 17.29], [0.0, 4.16, 18.03], [2.08, 6.24, 18.03], [0.0, 6.24, 18.76], [0.0, 6.24, 20.75], [2.08, 4.16, 20.94], [0.0, 6.24, 23.48], [2.08, 4.16, 23.66], [2.11, 4.15, 25.64], [0.01, 4.18, 26.27], [-2.07, 2.09, 26.27], [0.05, 6.22, 27.05], [0.14, 6.14, 29.04], [2.09, 4.27, 29.51], [-1.11, 3.08, 57.43], [0.97, 5.16, 57.43], [1.1, 7.11, 56.8], [0.84, 3.21, 56.8], [2.95, 5.26, 56.78], [-1.02, 5.06, 56.78], [-4.16, 12.35, 55.13], [-2.24, 6.28, 55.12], [1.98, 6.22, 55.06], [-0.05, 4.09, 55.06], [-4.15, 10.25, 54.23], [-6.22, 8.19, 54.23], [-2.25, 8.38, 54.23], [-4.35, 6.28, 54.23], [1.92, 4.24, 54.24], [-0.2, 2.12, 54.24], [0.01, 6.07, 54.24], [-2.03, 4.03, 54.24], [-4.21, 8.24, 53.46], [-2.19, 10.39, 53.46], [1.98, 2.06, 53.31], [-0.05, 8.25, 53.31], [-1.12, 3.07, 52.52], [0.96, 5.15, 52.52], [-5.13, 9.16, 51.81], [-1.27, 9.47, 51.81], [-3.32, 7.36, 51.8], [-3.07, 11.27, 51.8], [1.08, 7.12, 51.7], [0.85, 3.19, 51.7], [2.9, 5.3, 51.69], [-0.97, 5.0, 51.68], [-5.28, 7.23, 50.97], [-3.2, 9.31, 50.97], [-4.21, 12.4, 50.18], [-2.19, 6.23, 50.18], [1.97, 6.23, 50.02], [-0.04, 4.07, 50.02], [-4.16, 10.24, 49.27], [-6.2, 8.2, 49.27], [-2.24, 8.39, 49.27], [-4.36, 6.27, 49.27], [1.92, 4.23, 49.18], [-0.2, 2.11, 49.18], [-0.0, 6.07, 49.18], [-2.04, 4.03, 49.18], [-4.21, 8.24, 48.43], [-2.2, 10.39, 48.43], [1.97, 2.06, 48.27], [-0.05, 8.24, 48.27], [-1.12, 3.07, 47.48], [0.96, 5.15, 47.48], [-5.13, 9.17, 46.77], [-1.27, 9.47, 46.78], [-3.31, 7.35, 46.75], [-3.08, 11.28, 46.74], [1.08, 7.12, 46.66], [0.85, 3.19, 46.66], [2.89, 5.3, 46.63], [-0.97, 5.0, 46.63], [-5.28, 7.23, 45.93], [-3.2, 9.31, 45.92], [-4.21, 12.4, 45.14], [-2.19, 6.23, 45.14], [1.97, 6.23, 44.98], [-0.04, 4.07, 44.98], [-4.16, 10.24, 44.22], [-6.2, 8.2, 44.22], [-2.24, 8.39, 44.23], [-4.36, 6.27, 44.23], [1.92, 4.23, 44.14], [-0.2, 2.11, 44.14], [-0.0, 6.07, 44.13], [-2.04, 4.03, 44.13], [-4.21, 8.24, 43.38], [-2.2, 10.39, 43.38], [1.97, 2.06, 43.23], [-0.05, 8.24, 43.22], [-1.12, 3.07, 42.43], [0.96, 5.15, 42.44], [-5.13, 9.17, 41.73], [-1.27, 9.47, 41.73], [-3.31, 7.35, 41.7], [-3.08, 11.28, 41.7], [1.08, 7.12, 41.61], [0.85, 3.19, 41.61], [2.89, 5.3, 41.59], [-0.97, 5.0, 41.58], [-5.28, 7.23, 40.88], [-3.2, 9.31, 40.88], [-4.21, 12.4, 40.09], [-2.19, 6.23, 40.09], [1.97, 6.23, 39.93], [-0.04, 4.07, 39.93], [-4.16, 10.24, 39.18], [-6.2, 8.2, 39.18], [-2.24, 8.39, 39.18], [-4.36, 6.27, 39.18], [1.92, 4.23, 39.09], [-0.2, 2.11, 39.09], [-0.0, 6.07, 39.09], [-2.04, 4.03, 39.08], [-4.21, 8.24, 38.33], [-2.2, 10.39, 38.34], [1.97, 2.06, 38.18], [-0.05, 8.24, 38.18], [-1.12, 3.07, 37.39], [0.96, 5.15, 37.39], [-5.13, 9.17, 36.7], [-1.26, 9.47, 36.7], [-3.31, 7.35, 36.67], [-3.08, 11.29, 36.67], [1.1, 7.1, 36.55], [0.83, 3.2, 36.56], [2.87, 5.32, 36.53], [-0.95, 4.98, 36.52], [-5.27, 7.24, 35.85], [-3.2, 9.32, 35.85], [-4.22, 12.4, 35.05], [-2.19, 6.22, 35.05], [1.97, 6.22, 34.86], [-0.05, 4.08, 34.86], [-4.16, 10.25, 34.17], [-6.19, 8.2, 34.19], [-2.24, 8.41, 34.19], [-4.34, 6.27, 34.17], [1.9, 4.22, 34.1], [-0.2, 2.12, 34.13], [0.01, 6.07, 34.13], [-2.05, 4.0, 34.11], [-4.19, 8.26, 33.31], [-2.17, 10.4, 33.31], [1.95, 2.03, 33.34], [-0.07, 8.22, 33.35], [-5.24, 9.18, 31.71], [-1.25, 9.35, 31.71], [-3.2, 7.46, 31.66], [-7.13, 7.22, 31.66], [-5.09, 7.11, 30.87], [-3.31, 9.49, 30.87]], "largest_force_eV_per_A": 0.046}, "notes_on_the_results": {"warnings": ["The slab of BaZrN₂ carries a field, by which its levels are put 0.33 eV lower at the interface than in its middle. The values are less sure for that.", "Alone, the slab of CaNb₂O₄ has states deep in its gap, as a face that isn't fully reconstructed does. Its bare levels, the dipole and the work may therefore be far from a real surface's, and so may the line-up where the crystals hardly bond."]}, "run_times": ["structure search with the learned potential PET-MAD and D3 (236 atoms): 516 s on 16 vCPUs (AMD EPYC).", "r²SCAN+rVV10 potentials and edges of a bulk crystal in our DFT code, 2 runs (8 to 28 atoms): 4 to 12 s each on 16 vCPUs (AMD EPYC, Intel Xeon).", "HSE06 band edges of a bulk crystal in our DFT code (8 atoms): 23 s on 16 vCPUs (AMD EPYC).", "HSE06 band edges of a bulk crystal in our DFT code (28 atoms): 9 s on 60 vCPUs (AMD EPYC).", "r²SCAN+rVV10 relaxation of a slab in our DFT code, 4 runs (236 atoms): 13,678 to 25,891 s each on 16 vCPUs (Intel Xeon).", "r²SCAN+rVV10 single point of a slab in our DFT code, 2 runs (236 atoms): 5,960 to 6,645 s each on 16 vCPUs (Intel Xeon).", "r²SCAN+rVV10 relaxation of a slab in our DFT code, 3 runs (96 to 140 atoms): 189 to 845 s each on 16 vCPUs (Intel Xeon).", "r²SCAN+rVV10 single point of a slab in our DFT code, 3 runs (96 to 140 atoms): 61 to 252 s each on 16 vCPUs (Intel Xeon)."]}